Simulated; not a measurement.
{"subject": "Segregation of Te to the Σ5 (310)[001] symmetric tilt boundary of Cu (fcc)", "series": ["Guests at the Σ5 (310)[001] symmetric tilt boundary of Cu (fcc), in which the guest changes", "Te at the grain boundaries of Cu (fcc), in which the boundary changes", "Te at the Σ5 (310)[001] symmetric tilt boundary of fcc metals, in which the host changes"], "method": "Plane-wave PAW r²SCAN, at a cutoff of 450 eV, with no spin–orbit coupling, zero-point energy or entropy. The periodic cell has 160 sites and one guest for every 0.81 nm² of the boundary, 9.1 Å from its images. Its size is fixed, and its second boundary, whose atoms are held, is 11.6 Å away. The learned potential PET-MAD proposed forms at the boundary from 22 starts. r²SCAN relaxed 6 of those forms, mostly the likeliest to be lowest. The perfect crystal, in a cell of 108 sites, was searched likewise. The starts had the guest both on sites and in holes, and an atom that it replaces goes to the perfect crystal. A guest beside a vacancy wasn't tried, and a large one may lie lower there. Relaxations ran to 0.015 eV/Å, looser than the program's default, on 4 k-points with a Gaussian smearing of 0.25 eV. Each energy is a single point on 32 k-points, at a smearing of 0.15 eV, with a search for lower electronic states, extrapolated to no smearing. In those the program solves a few k-points and interpolates to the rest, which isn't its default, and the search's trials take a coarser mesh. The other cells' meshes are about as dense. The other methods are such single points on r²SCAN's lowest structures, scaled to their own volume of Cu: PBEsol (360 eV, lengths × 0.9964) and RPBE (360 eV, lengths × 1.0269). Neighbours are an element's atoms up to 1.25 times as far as its nearest. A segregation energy is a form's energy less that of the guest's lowest form in the perfect crystal, so a negative one means that the boundary binds it. Whether the guest would dissolve or precipitate isn't tested.", "known_errors": "In our tests on 14 cases in metals, twice the area moved the lowest segregation energy by 0.04 eV on average (6% of the mean size, and at most 0.20 eV), and the change in the work of separation by 0.05 eV on average (5% of the mean size, and at most 0.39 eV). Harder searches on other potentials found a form over 0.05 eV lower, in the bulk or at the boundary, in none of 40 random cases, and on the faces in 1 of 40.", "lab_check": "This sort missed its lab check, of segregation energies in metals. Differences between guests' enthalpies in one metal were off by 0.43 eV, or 139% of their measured size. The median of three of our higher-energy boundaries stood for a polycrystal. Ours is the lowest site's energy at 0 K, while a measurement is made hot, and averages over many sites.", "clean_boundary": {"method": "r²SCAN", "crystal": "fcc", "sigma": 5, "disorientation_deg": 36.87, "energy_J_m2": 0.972, "excess_volume_A": 0.33, "work_of_separation_J_m2": 2.82, "roomiest_hole_radius_A": 2.03, "roomiest_hole_radius_in_the_bulk_A": 1.79, "repeat_in_coincidence_cells": 1, "found_by": "A search of 1,189 trials on interatomic potentials, ranked by the learned PET-MAD, varied the grains' slide, the boundary's number of atoms and its repeat, at the crystal's composition. r²SCAN relaxed the lowest candidates, and this is the lowest of those that ended soundly, or the simplest that ties with it."}, "in_the_perfect_crystal": [{"form": "in place of Cu", "r²SCAN": {"site_without_the_guest": {"neighbours": "12 Cu at a mean 2.53 Å", "Voronoi_volume_A3": 11.4}, "guest_to_neighbours_A": {"Cu": [2.64, 2.64, 2.64, 2.64, 2.64, 2.64, 2.64, 2.64, 2.64, 2.64, 2.64, 2.64]}, "guest_Voronoi_volume_A3": 13.0, "largest_move_of_the_host_A": 0.11, "guest_Bader_charge_e": -0.15}}], "at_the_boundary": [{"form": "in place of Cu, on the plane (the roomiest site)", "such_places_per_nm2": 4.95, "r²SCAN": {"site_without_the_guest": {"neighbours": "14 Cu at a mean 2.75 Å", "Voronoi_volume_A3": 14.1}, "guest_to_neighbours_A": {"Cu": [2.69, 2.69, 2.69, 2.69, 2.69, 2.7, 2.93, 2.93, 2.94, 2.94, 2.94, 2.94, 2.98, 2.98]}, "guest_Voronoi_volume_A3": 15.5, "largest_move_of_the_host_A": 0.1, "guest_Bader_charge_e": -0.09, "segregation_energy_eV": -1.16}}, {"form": "in place of Cu, 1.1 Å from the plane", "such_places_per_nm2": 9.89, "r²SCAN": {"site_without_the_guest": {"neighbours": "10 Cu at a mean 2.49 Å", "Voronoi_volume_A3": 11.9}, "guest_to_neighbours_A": {"Cu": [2.41, 2.55, 2.57, 2.58, 2.66, 2.68, 2.69, 2.72, 2.81, 2.82]}, "guest_Voronoi_volume_A3": 14.5, "largest_move_of_the_host_A": 0.31, "guest_Bader_charge_e": -0.19, "segregation_energy_eV": -0.9}}, {"form": "in place of Cu, on the plane (the tightest site)", "such_places_per_nm2": 4.95, "r²SCAN": {"site_without_the_guest": {"neighbours": "10 Cu at a mean 2.47 Å", "Voronoi_volume_A3": 11.4}, "guest_to_neighbours_A": {"Cu": [2.55, 2.55, 2.58, 2.58, 2.58, 2.59, 2.69, 2.69, 2.74, 2.74]}, "guest_Voronoi_volume_A3": 13.9, "largest_move_of_the_host_A": 0.25, "guest_Bader_charge_e": -0.23, "segregation_energy_eV": -0.75}}, {"form": "in place of Cu, 1.6 Å from the plane", "such_places_per_nm2": 9.89, "r²SCAN": {"site_without_the_guest": {"neighbours": "11 Cu at a mean 2.54 Å", "Voronoi_volume_A3": 12.2}, "guest_to_neighbours_A": {"Cu": [2.52, 2.52, 2.65, 2.65, 2.66, 2.66, 2.69, 2.7, 2.73, 2.73, 3.03, 3.06]}, "guest_Voronoi_volume_A3": 14.3, "largest_move_of_the_host_A": 0.29, "guest_Bader_charge_e": -0.12, "segregation_energy_eV": -0.54}}, {"form": "in place of Cu, 2.1 Å from the plane", "such_places_per_nm2": 9.89, "r²SCAN": {"site_without_the_guest": {"neighbours": "12 Cu at a mean 2.56 Å", "Voronoi_volume_A3": 11.8}, "guest_to_neighbours_A": {"Cu": [2.5, 2.54, 2.63, 2.64, 2.69, 2.69, 2.71, 2.71, 2.77, 2.78, 2.99, 3.0]}, "guest_Voronoi_volume_A3": 14.2, "largest_move_of_the_host_A": 0.34, "guest_Bader_charge_e": -0.16, "segregation_energy_eV": -0.51}}, {"form": "in place of Cu, 2.7 Å from the plane", "such_places_per_nm2": 9.89, "r²SCAN": {"site_without_the_guest": {"neighbours": "12 Cu at a mean 2.55 Å", "Voronoi_volume_A3": 11.6}, "guest_to_neighbours_A": {"Cu": [2.57, 2.57, 2.58, 2.59, 2.65, 2.66, 2.69, 2.69, 2.71, 2.71, 2.75, 3.07]}, "guest_Voronoi_volume_A3": 13.7, "largest_move_of_the_host_A": 0.35, "guest_Bader_charge_e": -0.17, "segregation_energy_eV": -0.31}}], "lowest_form": {"segregation_energy_eV": {"r²SCAN": -1.16, "PBEsol": -1.18, "RPBE": -0.98}, "agreement": "The methods agree on the sign. In r²SCAN, PBEsol and RPBE the boundary binds the guest. They span 0.20 eV, or 17% of the largest."}, "cohesion": {"method": "The cell is parted at the weakest cut that was found for the clean boundary (others may be as weak) by 13 Å of vacuum, with a dipole correction, and relaxed. The change in the work of separation is the guest's energy on the faces less that in its lowest form at the boundary (Rice and Wang's measure), so a positive one strengthens it and a negative one embrittles it. This is ideal brittle parting, with no plasticity, and it matters only as far as the guest gathers there. r²SCAN relaxed 4 of the potential's forms on the faces.", "lab_check": "This sort passed its lab check, of the sign of a guest's effect on cohesion in metals. Most of those measurements are loose, and the size of the change is unchecked.", "with_the_guest_in_its_lowest_form_on_or_just_under_either_face": {"form": "added, 1.0 Å beyond the outermost plane of a face", "r²SCAN": {"guest_to_neighbours_A": {"Cu": [2.63, 2.64, 2.68, 2.72, 2.72, 2.81]}, "largest_move_of_the_host_A": 0.11, "guest_Bader_charge_e": -0.33, "change_in_work_function_eV": 0.07, "segregation_energy_eV": -3.45}, "change_in_work_of_separation_eV_per_guest": {"r²SCAN": -2.29, "PBEsol": -1.96, "RPBE": -1.81}, "at_this_coverage": {"r²SCAN": {"J_m2": -0.45, "percent_of_the_clean_work": -16.1}}, "agreement": "The methods agree on the sign. In r²SCAN, PBEsol and RPBE it lowers the work of separation of the boundary. They span 0.48 eV, or 21% of the largest."}, "with_the_guest_left_where_that_cut_finds_it": {"form": "1.0 Å beyond the outermost plane of a face, with one Cu site left empty on the other face", "r²SCAN": {"site_without_the_guest": {"neighbours": "8 Cu at a mean 2.49 Å"}, "guest_to_neighbours_A": {"Cu": [2.63, 2.64, 2.68, 2.72, 2.72, 2.81]}, "largest_move_of_the_host_A": 0.11, "guest_Bader_charge_e": -0.33, "change_in_work_function_eV": 0.07, "segregation_energy_eV": -2.9}, "change_in_work_of_separation_eV_per_guest": {"r²SCAN": -1.74, "PBEsol": -1.37, "RPBE": -1.36}, "at_this_coverage": {"r²SCAN": {"J_m2": -0.34, "percent_of_the_clean_work": -12.2}}, "agreement": "The methods agree on the sign. In r²SCAN, PBEsol and RPBE it lowers the work of this parting, which isn't the easiest. They span 0.38 eV, or 22% of the largest."}}, "structure": {"about": "The lowest form at the boundary, relaxed in r²SCAN, in Å, from the guest outwards. The boundary is normal to z.", "cell": [[7.151, 5.654, 0.0], [-7.151, 5.654, 0.0], [0.0, 0.0, 23.268]], "atoms": "Te 0.00 0.00 0.00; Cu -1.86 1.54 1.19; Cu -1.81 -1.99 0.00; Cu 1.87 1.53 -1.18; Cu 1.82 -1.99 0.00; Cu -1.87 1.54 -1.18; Cu 1.87 1.54 1.19; Cu -1.83 -0.75 2.17; Cu -1.83 -0.75 -2.17; Cu 0.00 0.96 -2.77; Cu 1.83 -0.75 -2.17; Cu 1.83 -0.75 2.17; Cu 0.00 0.97 2.78; Cu 0.00 -2.50 -1.62; Cu 0.00 -2.50 1.62; Cu 0.00 3.25 -1.59; Cu -3.62 -0.10 0.00; Cu 0.00 3.25 1.59; Cu 3.62 -0.10 0.00; Cu 0.00 -1.31 -3.86; Cu 0.00 -1.31 3.86; Cu -1.79 3.74 0.00; Cu 1.79 3.74 0.00; Cu -3.57 -2.43 1.60; Cu -3.57 -2.43 -1.60; Cu 3.57 -2.42 1.60; Cu 3.57 -2.42 -1.60; Cu -3.59 0.92 2.75; Cu -3.59 0.92 -2.76; Cu 3.59 0.92 -2.75; Cu 3.59 0.92 2.76; Cu 1.80 2.67 -3.32; Cu -1.79 2.67 -3.33; Cu -1.79 2.67 3.33; Cu 1.79 2.67 3.33; Cu -1.79 -4.18 -1.15; Cu 1.80 -4.18 1.16; Cu 1.80 -4.19 -1.16; Cu -1.80 -4.19 1.16; Cu -1.79 0.38 -4.42; Cu -1.79 0.38 4.43; Cu 1.79 0.38 -4.43; Cu 1.79 0.38 4.43; Cu -1.78 -3.00 3.32; Cu -1.78 -3.00 -3.31; Cu 1.79 -3.00 3.32; Cu 1.79 -3.00 -3.32; Cu 0.00 2.08 -5.01; Cu 0.00 2.09 5.02; Cu -3.58 -1.32 -3.87; Cu -3.58 -1.32 3.88; Cu 3.58 -1.32 -3.87; Cu 3.59 -1.32 3.87; Cu 0.00 -4.75 -2.72; Cu 0.00 -4.76 2.72; Cu 0.00 5.57 0.00; Cu 0.00 4.33 -3.86; Cu -5.35 -0.75 -2.12; Cu -5.35 -0.75 2.13; Cu 0.00 4.34 3.86; Cu 5.36 -0.75 2.13; Cu 5.36 -0.75 -2.12; Cu 0.00 -0.19 -6.12; Cu 0.00 -0.19 6.12; Cu -1.78 -1.88 -5.56; Cu 1.79 -1.88 -5.56; Cu 1.79 -1.88 5.56; Cu -1.78 -1.88 5.57; Cu 0.00 -3.58 4.99; Cu 0.00 -3.58 -4.99; Cu 3.58 2.08 -5.00; Cu -3.58 2.08 5.00; Cu -3.58 2.08 -5.00; Cu 3.58 2.08 5.01; Cu 1.79 3.77 -5.57; Cu -1.79 3.78 -5.57; Cu -1.79 3.78 5.57; Cu -5.37 0.37 4.42; Cu -5.37 0.37 -4.42; Cu 5.38 0.37 -4.42; Cu 1.79 3.78 5.57; Cu 5.38 0.37 4.42; Cu -1.79 1.51 -6.68; Cu 1.79 1.51 -6.68; Cu -1.79 1.51 6.68; Cu 1.79 1.51 6.68; Cu -3.58 -0.19 -6.12; Cu 3.58 -0.19 -6.12; Cu -3.58 -0.19 6.12; Cu 3.58 -0.19 6.12; Cu 0.00 -2.44 -7.25; Cu 0.00 -2.44 7.26; Cu 0.00 3.21 -7.27; Cu 0.00 3.21 7.27; Cu -1.79 -0.75 -7.82; Cu 1.79 -0.75 -7.82; Cu 1.79 -0.75 7.82; Cu -1.79 -0.75 7.82; Cu 1.78 -4.14 -6.68; Cu -1.78 -4.14 6.68; Cu -1.78 -4.14 -6.68; Cu 1.79 -4.14 6.68; Cu 0.00 5.46 -6.12; Cu 0.00 5.46 6.12; Cu 0.00 0.93 -8.35; Cu 0.00 0.93 8.35; Cu -3.57 -2.44 -7.26; Cu 3.57 -2.44 -7.26; Cu 3.57 -2.44 7.26; Cu -3.57 -2.44 7.26; Cu -3.58 0.93 -8.35; Cu 3.58 0.93 -8.35; Cu 3.58 0.93 8.35; Cu -3.58 0.93 8.35; Cu 1.79 2.67 -8.94; Cu -1.79 2.67 -8.94; Cu -1.79 2.67 8.94; Cu 1.79 2.67 8.94; Cu -5.36 -0.75 -7.82; Cu 5.36 -0.75 -7.82; Cu 5.36 -0.75 7.82; Cu -5.36 -0.75 7.82; Cu 1.79 -2.98 -8.94; Cu -1.79 -2.98 -8.94; Cu 1.79 -2.98 8.94; Cu -1.79 -2.98 8.94; Cu 0.00 -4.73 -8.35; Cu 0.00 -4.73 8.35; Cu 0.00 -1.32 -9.54; Cu 0.00 -1.32 9.54; Cu 1.79 0.38 -10.07; Cu -1.79 0.38 -10.07; Cu 1.79 0.38 10.07; Cu -1.79 0.38 10.07; Cu -3.57 -1.32 -9.54; Cu 3.57 -1.32 -9.54; Cu 3.57 -1.32 9.54; Cu -3.57 -1.32 9.54; Cu 0.00 4.33 -9.54; Cu 0.00 4.33 9.54; Cu 0.00 2.10 -10.48; Cu 0.00 2.10 10.49; Cu 0.00 -3.55 -10.48; Cu 0.00 -3.55 10.49; Cu 3.57 2.10 -10.48; Cu -3.58 2.10 -10.48; Cu 3.57 2.10 10.49; Cu -3.58 2.10 10.49; Cu 5.36 0.38 -10.07; Cu -5.37 0.38 -10.07; Cu 5.36 0.38 10.07; Cu -5.37 0.38 10.07; Cu 0.00 -0.13 -11.63; Cu 1.79 -1.97 -11.63; Cu -1.79 -1.97 -11.63; Cu 3.57 -0.13 -11.63; Cu -3.58 -0.13 -11.63; Cu 1.79 3.69 -11.63; Cu -1.79 3.69 -11.63; Cu 0.00 5.52 -11.63"}, "run_times": ["relaxations with the learned potential PET-MAD, which propose the guest's sites, 3 runs (108 to 160 atoms): 110 to 230 s each on 16 vCPUs (AMD EPYC).", "r²SCAN relaxation, 12 runs (108 to 160 atoms): 95 to 300 s each on 8 vCPUs (AMD EPYC).", "r²SCAN single point, with a search for lower electronic states, in the DFT code (108 atoms): 354 s on 16 vCPUs (AMD EPYC).", "r²SCAN single point, with a search for lower electronic states, in the DFT code, 10 runs (108 to 160 atoms): 32 to 88 s each on one H200.", "PBEsol stresses of the perfect crystal, for its lattice, in the DFT code (1 atoms): 4 s on 16 vCPUs (AMD EPYC).", "PBEsol single point, with a search for lower electronic states, in the DFT code, 2 runs (108 atoms): 319 to 409 s each on 8 vCPUs (AMD EPYC).", "RPBE stresses of the perfect crystal, for its lattice, in the DFT code (1 atoms): 5 s on 16 vCPUs (AMD EPYC).", "RPBE single point, with a search for lower electronic states, in the DFT code, 2 runs (108 atoms): 379 to 466 s each on 8 vCPUs (AMD EPYC).", "PBEsol single point, with a search for lower electronic states, in the DFT code, 3 runs (160 atoms): 26 to 36 s each on one H100.", "RPBE single point, with a search for lower electronic states, in the DFT code, 4 runs (160 to 161 atoms): 26 to 41 s each on one H200.", "r²SCAN relaxation (160 atoms): 147 s on 16 vCPUs (AMD EPYC).", "r²SCAN relaxation, 4 runs (160 to 161 atoms): 11 to 16 s each on one H200.", "r²SCAN relaxation (160 atoms): 14 s on one H100.", "r²SCAN single point, with a search for lower electronic states, in the DFT code (161 atoms): 74 s on one H100.", "PBEsol single point, with a search for lower electronic states, in the DFT code (161 atoms): 32 s on one H200.", "PBEsol single point, with a search for lower electronic states, in the DFT code (160 atoms): 970 s on 16 vCPUs (AMD EPYC).", "RPBE single point, with a search for lower electronic states, in the DFT code (160 atoms): 917 s on 16 vCPUs (AMD EPYC)."]}